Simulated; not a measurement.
{"property": "segregation of a dopant, solute or vacancy to a planar fault", "host": "TiN", "host_structure": "rock-salt", "fault": "coherent twin boundary through the cations on (1 1 1)", "guest": "Co on a site of Ti", "series": ["Guests on sites of Ti at the coherent twin boundary through the cations on (1 1 1) in rock-salt TiN"], "definition": "A segregation energy is that of the cell with the guest at a site, less that with it at the reference, 7.4 Å from the fault's middle. A negative one means that the fault binds the guest. The crystal is mirrored across the boundary.", "method": "r²SCAN in our DFT code, with plane waves and PAW, in a fixed periodic cell of 252 sites, in which the faults lie 17 Å apart and the guest 9.0 Å from its images. The learned potential PET-MAD, which knows no charge, relaxed 12 starts, with the guest or its neighbours pushed off each site. r²SCAN relaxed every atom, from each ideal site and from a form off it, keeping each start's symmetry. The plane waves faded out smoothly about a cutoff of 510 eV, with Gaussian smearing of 0.2 eV, and energies are taken to zero width. It was relaxed on 3×3×1 k-points, and its energy is on 8×8×2. Our DFT code's search for lower electronic states ran on each final structure, on the coarser mesh, and included magnetic ones. PBEsol and RPBE repeated the main sites as single points on r²SCAN's structures, at 480 and 480 eV. The structures were scaled by 0.993 for PBEsol and 1.010 for RPBE, which brings the pure host to that functional's own volume. As one of a random few per cent, r²SCAN's single points were repeated in VASP 6.6.1, at 520 eV and from our DFT code's moments, on the coarser mesh and with our DFT code's change to the finer one added. There is no spin–orbit coupling, and no vibration or temperature. Neighbours are listed out to 2.58 Å, or to 1.22 times the nearest one's distance if that is more. The guest was also pushed 0.3 Å and relaxed again, at the twin's own site along the normal and both ways in the plane, and at the farthest site along the normal.", "known_errors": "These segregation energies haven't been checked against measurements. Wider or longer cells, or denser k-meshes, moved the energies of ten substitutional solutes in nonmagnetic elemental metals by 0.005 eV (5%) on average, and at most by 0.02. Larger cells weren't tried in compounds. A search with three times the starts and no symmetry changed one of 13 cases drawn at random, none of them an interstitial, by over 0.01 eV. That was Ni in TiN, by 0.06, which can leave its site in several directions. A metal's expansion is an estimate, corrected by the finer mesh's stress and a guessed stiffness, and can differ by 0.05 Å from its relaxed structure's.", "segregation_energy_on_the_site_nearest_the_fault's_middle_eV": {"r2SCAN": 0.484, "PBEsol": 0.334, "RPBE": 0.329, "r2SCAN in VASP": 0.501}, "agreement": "The methods agree on the sign. They span 0.172, or 42% of their mean size.", "lowest_site_near_the_fault": {"height_ang": -2.48, "segregation_energy_eV": {"r2SCAN": 0.055, "PBEsol": 0.006, "RPBE": 0.024, "r2SCAN in VASP": 0.06}}, "sites": [{"height_ang": 0.0, "segregation_energy_eV": {"r2SCAN": 0.484, "PBEsol": 0.334, "RPBE": 0.329, "r2SCAN in VASP": 0.501}, "r2SCAN": {"without_the_guest": {"neighbours_ang": "6 N at 2.159", "bader_charge_e": 1.68}, "neighbours_ang": "6 N at 2.195", "move_off_the_site_ang": 0.0, "bader_charge_e": 0.91, "moment_muB": 2.15, "segregation_on_the_coarser_mesh_eV": 0.404}}, {"height_ang": -2.48, "segregation_energy_eV": {"r2SCAN": 0.055, "PBEsol": 0.006, "RPBE": 0.024, "r2SCAN in VASP": 0.06}, "r2SCAN": {"without_the_guest": {"neighbours_ang": "3 N at 2.096, 3 N at 2.116", "bader_charge_e": 1.88}, "neighbours_ang": "3 N at 2.117, 3 N at 2.197", "move_off_the_site_ang": 0.13, "bader_charge_e": 0.96, "moment_muB": 1.96, "segregation_on_the_coarser_mesh_eV": -0.019}}, {"height_ang": -4.94, "segregation_energy_eV": {"r2SCAN": -0.018}, "r2SCAN": {"without_the_guest": {"neighbours_ang": "3 N at 2.113, 3 N at 2.126", "bader_charge_e": 1.82}, "neighbours_ang": "3 N at 2.140, 3 N at 2.187", "move_off_the_site_ang": 0.07, "bader_charge_e": 0.95, "moment_muB": 1.97, "segregation_on_the_coarser_mesh_eV": -0.055}}, {"height_ang": -7.37, "role": "the reference", "stands_at_eV": 0.0, "r2SCAN": {"without_the_guest": {"neighbours_ang": "3 N at 2.111, 3 N at 2.120", "bader_charge_e": 1.83}, "neighbours_ang": "3 N at 2.151, 3 N at 2.171", "move_off_the_site_ang": 0.03, "bader_charge_e": 0.95, "moment_muB": 1.97}}], "change_in_the_fault's_energy_for_each_percent_of_those_sites_mJ_per_m2": {"about": "It's an estimate for dilute guests spread at random, with no segregation. One part sums the energies on the 3 atomic planes of Ti nearest the fault, and is uncertain by about 1.1, from the reference alone. The other is from the fault's own stress, as each per cent changes the lattice by −0.012%, taken as alike along all axes.", "r2SCAN": 11.5, "its_parts": {"from_the_sites": 12.3, "from_the_lattice": -0.8}}, "relaxation_volume_at_the_reference_from_the_cell's_pressure_r2SCAN_ang3": -0.7, "clean_fault_r2SCAN": {"energy_mJ_per_m2": 437, "expansion_along_the_normal_ang": 0.09, "volume_for_each_site_ang3": 9.53}, "perfect_crystal_r2SCAN": {"space_group": "Fm-3m (225)", "unstrained_cell_to_which_the_indices_refer": {"a_ang": 4.232, "b_ang": 4.232, "c_ang": 4.232, "alpha": 90.0, "beta": 90.0, "gamma": 90.0}, "bulk_modulus_at_fixed_shape_and_sites_GPa": 296}, "structures_r2SCAN": {"about": "The atoms are those nearest the guest, in Å from it, with z along the fault's normal.", "cell_ang": [[8.978, 0.0, 0.0], [-4.489, 7.775, 0.0], [0.0, 0.0, 34.388]], "at_a_height_of_0.0_ang": ["Co 0.000 0.000 0.000", "N 0.000 1.762 -1.310", "N 0.000 1.762 1.310", "N 1.526 -0.881 -1.310", "N 1.526 -0.881 1.310", "N -1.526 -0.881 -1.310", "N -1.526 -0.881 1.310", "Ti 1.477 2.603 0.000", "Ti 2.993 -0.022 0.000", "Ti 1.515 -2.581 0.000", "Ti -1.478 2.603 0.000", "Ti -1.516 -2.581 0.000", "Ti -2.993 -0.022 0.000", "Ti 0.000 -1.713 -2.466", "Ti 0.000 -1.713 2.466", "Ti -1.483 0.856 -2.466", "Ti -1.483 0.856 2.466", "Ti 1.483 0.856 -2.467", "Ti 1.483 0.856 2.467", "N 2.983 1.722 -1.287", "N 2.983 1.722 1.287", "N 0.000 -3.445 -1.287", "N 0.000 -3.445 1.287", "N -2.983 1.722 -1.287", "N -2.983 1.722 1.287", "N 0.000 0.000 -3.699", "N 0.000 0.000 3.699"], "at_the_reference": ["Co 0.000 0.000 0.000", "N -1.533 -0.885 -1.221", "N 0.000 1.770 -1.221", "N 1.533 -0.885 -1.221", "N 1.524 0.880 1.272", "N 0.000 -1.760 1.272", "N -1.524 0.880 1.272", "Ti 1.485 0.857 -2.392", "Ti 0.000 -1.714 -2.392", "Ti -1.485 0.857 -2.392", "Ti 1.482 2.566 0.037", "Ti -1.481 -2.566 0.037", "Ti 2.963 0.000 0.037", "Ti 1.481 -2.566 0.037", "Ti -2.963 0.000 0.037", "Ti -1.482 2.566 0.037", "Ti -1.476 -0.852 2.434", "Ti 0.000 1.705 2.434", "Ti 1.476 -0.852 2.434", "N 0.000 0.000 -3.626", "N 2.991 1.727 -1.190", "N 0.000 -3.453 -1.190", "N -2.991 1.727 -1.190", "N 2.992 -1.727 1.244", "N 0.000 3.455 1.244", "N -2.992 -1.727 1.244", "N 0.000 0.000 3.696"]}, "run_times": ["r²SCAN relaxation of the perfect crystal, in our DFT code (2 atoms): 21 s on 8 vCPUs (AMD EPYC).", "a search of a boundary's structures on the learned potential PET-MAD (28 atoms): 35 s on 16 vCPUs (Intel Xeon).", "r²SCAN relaxation of a fault, with single points of it and of the perfect crystal, in our DFT code (28 atoms): 541 s on 16 vCPUs (AMD EPYC).", "a search of a guest's sites and forms on the learned potential PET-MAD (252 atoms): 85 s on 16 vCPUs (AMD EPYC).", "r²SCAN runs of the wide cell without a guest, in our DFT code, 2 runs (252 atoms): 172 to 843 s each on 16 vCPUs (AMD EPYC, Intel Xeon).", "r²SCAN relaxation and single point of a guest at one site, in our DFT code, 8 runs (252 atoms): 873 to 5,619 s each on 32 vCPUs (AMD EPYC, Intel Xeon).", "r²SCAN relaxation and single point of a guest at one site, in our DFT code, 4 runs (252 atoms): 62 to 147 s each on one H100.", "PBEsol search for the perfect crystal's volume, in our DFT code (2 atoms): 8 s on 8 vCPUs (AMD EPYC).", "PBEsol single points on r²SCAN's structures, in our DFT code, 2 runs (252 atoms): 870 to 979 s each on 32 vCPUs (AMD EPYC, Intel Xeon).", "PBEsol single points on r²SCAN's structures, in our DFT code (252 atoms): 62 s on one H100.", "RPBE search for the perfect crystal's volume, in our DFT code (2 atoms): 6 s on 8 vCPUs (AMD EPYC).", "RPBE single points on r²SCAN's structures, in our DFT code, 2 runs (252 atoms): 948 to 2,098 s each on 32 vCPUs (Intel Xeon).", "RPBE single points on r²SCAN's structures, in our DFT code (252 atoms): 68 s on one H100."]}